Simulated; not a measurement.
{"property": "how strain changes a point defect's energies", "host": "monoclinic HfO2", "formula": "HfO2", "defect": "Sc on a site of Hf paired with Sc on a site of Hf", "symbol": "Sc_Hf–Sc_Hf", "method": "Plane-wave PAW DFT, in a supercell of 144 sites with one k-point away from Γ, Gaussian smearing of 0.01 eV and no symmetry, at 0 K and without vibrations, dispersion or spin–orbit coupling. Each charge starts from its own lowest site, structure and spin, which a search of many sites, rebonded shapes and random moves had found in r²SCAN and HSE06, without strain and with an older build. HSE06 relaxed the atoms to 0.005 eV/Å without strain, and to 0.01 at each strain of the series. DD-r²SCAN and r²SCAN each moved the atoms again, without strain. Each method has its own lattice and elastic constants, and its cutoff's middle is 510 eV in HSE06, 570 eV in DD-r²SCAN and 570 eV in r²SCAN. DD-r²SCAN is a dielectric-dependent global hybrid on r²SCAN, whose 22.0% of exact exchange is the inverse of r²SCAN's optical permittivity. Each relaxed cell was searched for lower electronic states. A strained one starts from the unstrained structure and magnetic order, so another form may come lower under strain. Dipoles come from the stress less the perfect supercell's, averaged over the defect's own symmetry. Charged formation energies have Kumagai and Oba's correction, with r²SCAN's static permittivity and its slope in the strain. Their dipoles take the band edge's own slope, in place of the program's estimated offset.", "known_error": "Against measurements, and as a share of their mean size, HSE06 missed the volumes of 12 dopants in Si, Ge, GaAs and diamond by 20% on average, the pressure shifts of 16 levels in Si, Ge, GaAs and InP by 19%, and the traceless dipoles of 6 defects in Si and diamond by 26%, with every clear sign right. Most of those levels' shifts are largely the band's own. No other host was checked, and so no oxide or nitride.", "definitions": "Strain and stress are positive in tension. The conventional cell's a lies along x and its b in the plane of x and y, and tensors are listed as xx, yy, zz, yz, xz and xy. The elastic dipole is minus the formation energy's slope in the strain, with the atoms' chemical potentials fixed. The relaxation volume is that energy's slope in the pressure, where 1 Å³ is 6.24 meV/GPa. It's the crystal's change of volume at a fixed number of sites. An atom's listed neighbours are only its nearest, and may leave out bonds that are over about a tenth longer. A charged defect's values depend on where its electrons go, and have the Fermi level tied to the valence band's top unless they name the conduction band. Where a strain splits either edge, dipoles and slopes take its mean, while the series takes the highest valence state and the lowest conduction one. Under biaxial strain the crystal is a film on the named plane with a free face, and under uniaxial stress a bar along the named direction with free sides, both by linear elasticity. The values hold only for the printed form and its copies under the host's symmetry. Any form on an unlike site or along an unlike bond wasn't strained, though it can lie close in energy and have slopes of the other sign.", "notes": ["At the charge -2: In the search this pair lay above its separated parts at every Fermi level, so it isn't bound, and would last only while they can't move.", "By the search it can also take the charge +1 and +2, at which it wasn't strained."], "host_crystal": {"space_group": "P2_1/c", "a_b_c_Å": {"HSE06": [5.127, 5.174, 5.302], "DD-r²SCAN": [5.102, 5.164, 5.274], "r²SCAN": [5.113, 5.182, 5.295]}, "β_in_HSE06_degrees": 99.6, "volume_per_atom_Å3": {"HSE06": 11.56, "DD-r²SCAN": 11.42, "r²SCAN": 11.53}, "bulk_modulus_GPa": {"HSE06": 209, "DD-r²SCAN": 202, "r²SCAN": 195}, "elastic_constants_in_HSE06_GPa": {"C11": 358, "C12": 180, "C13": 107, "C15": 45, "C22": 421, "C23": 174, "C25": -9, "C33": 305, "C35": 2, "C44": 97, "C46": -11, "C55": 101, "C66": 141}, "band_gap_eV": {"HSE06": 5.72, "DD-r²SCAN": 6.59, "r²SCAN": 4.59}, "gap_under_pressure_meV_per_GPa": {"HSE06": 0.4, "DD-r²SCAN": 7.8, "r²SCAN": 5.4}, "dipole_to_add_per_unit_charge_for_the_conduction_band_in_HSE06_eV": [0.9, 1.7, -2.1, 0.0, -2.7, 0.0]}, "states": [{"charge": 0, "net_spin_μB": 0, "structure_in_HSE06": {"point_group_within_0.1_Å": "1", "in_words": "One Sc has 7 O at 2.06 to 2.25 Å, and lies 0.19 Å from a site of Hf, which in the perfect crystal has 7 neighbours at a mean 2.15 Å. One Sc has 6 O at 2.06 to 2.25 Å, and lies 0.16 Å from a site of Hf, which in the perfect crystal has 7 neighbours at a mean 2.15 Å. The host's other largest moves are O by 0.94 Å and O by 0.54 Å.", "nearest_atoms_Å": ["Sc -0.24 -1.19 1.36", "Sc 0.24 1.19 -1.36", "O -0.83 -2.56 -0.06", "O -0.38 2.62 -2.69", "O 1.46 -0.38 -1.90", "O 1.99 2.13 -0.80", "O 1.59 -2.14 1.69", "O 0.97 0.49 1.58", "O -1.25 -2.59 2.60", "O -1.15 0.02 -0.24", "O -0.86 0.08 -2.91", "O -1.69 0.08 2.43", "O -0.79 2.70 -0.03", "O 0.88 -0.03 2.93"]}, "Bader_charges_and_volumes_in_HSE06": "Sc +2.16 e and 8.4 Å³; Sc +2.17 e and 8.7 Å³; the perfect host's Hf +2.77 e and 9.8 Å³; the perfect host's O -1.39 e and 12.5 Å³", "elastic_dipole_eV": {"HSE06": [3.3, -1.6, -2.1, 1.5, 2.9, -1.4], "DD-r²SCAN": [4.1, -1.6, -0.8, 1.7, 2.7, -1.5], "r²SCAN": [4.1, -1.1, -1.0, 1.6, 2.7, -1.6]}, "relaxation_volume_Å3": {"HSE06": -0.3, "DD-r²SCAN": 0.5, "r²SCAN": 0.4}, "slopes_of_the_formation_energy": {"meV_per_%_of_biaxial_strain": {"(0 0 1)": {"HSE06": -26, "DD-r²SCAN": -25, "r²SCAN": -31}}, "meV_per_%_of_strain_under_uniaxial_stress": {"[1 0 0]": {"HSE06": -27, "DD-r²SCAN": -35, "r²SCAN": -33}}}}, {"charge": -2, "net_spin_μB": 0, "structure_in_HSE06": {"point_group_within_0.1_Å": "1", "in_words": "One Sc has 7 O at 2.06 to 2.33 Å, and lies on a site of Hf, which in the perfect crystal has 7 neighbours at a mean 2.15 Å. A second has the same distances.", "nearest_atoms_Å": ["Sc -0.22 1.49 1.30", "Sc 0.22 -1.49 -1.30", "O 1.51 0.41 1.60", "O 1.95 -0.42 -1.03", "O 0.95 3.02 0.55", "O 1.39 -3.02 -2.06", "O -0.93 0.05 -0.14", "O 0.96 -2.19 0.58", "O 0.52 2.18 3.20", "O -0.46 -0.02 -2.77", "O -1.83 2.63 2.29", "O -1.40 -2.64 -0.32", "O -1.35 -0.07 2.51", "O -1.40 2.59 -0.38", "O -0.96 -2.58 -2.99"]}, "Bader_charges_and_volumes_in_HSE06": "Sc +2.17 e and 8.3 Å³; Sc +2.18 e and 8.3 Å³", "elastic_dipole_eV": {"HSE06": [7.5, -1.4, -2.0, 0.1, -0.7, 0.0], "DD-r²SCAN": [8.7, -1.6, 0.5, 0.1, -1.0, 0.0], "r²SCAN": [8.1, -1.4, -0.1, 0.1, -0.8, 0.0]}, "relaxation_volume_Å3": {"HSE06": 1.6, "DD-r²SCAN": 3.3, "r²SCAN": 2.8}, "relaxation_volume_with_the_Fermi_level_at_the_conduction_band_Å3": {"HSE06": 1.4, "DD-r²SCAN": 0.8, "r²SCAN": 1.1}, "slopes_of_the_formation_energy": {"meV_per_%_of_biaxial_strain": {"(0 0 1)": {"HSE06": -81, "DD-r²SCAN": -70, "r²SCAN": -71}}, "meV_per_%_of_strain_under_uniaxial_stress": {"[1 0 0]": {"HSE06": -86, "DD-r²SCAN": -99, "r²SCAN": -91}}}}], "levels": [{"transition": "(0/-2)", "notes": ["These charges' lowest forms are different centres, on unlike sites, along unlike axes or with their parts exchanged. So this level and its shifts hold only if the defect can move from one to the other."], "above_the_valence_band_eV": {"HSE06": 1.26, "DD-r²SCAN": 1.61, "r²SCAN": 0.41}, "growth_of_its_distance_from_the_valence_band_meV_per_GPa": {"HSE06": 6, "DD-r²SCAN": 9, "r²SCAN": 8}, "growth_of_its_distance_from_the_conduction_band_meV_per_GPa": {"HSE06": -5, "DD-r²SCAN": -1, "r²SCAN": -2}}], "agreement_of_the_methods": "Each of the defect's volumes and slopes has 3 methods. Of the 8 that aren't close to zero, they agree on every sign, and their range is a median 27% of the largest size. They agree on the order of the charges' volumes.", "series_in_HSE06": {"hydrostatic_pressure": {"volume_change_%": [-1.5, 0.0, 1.5], "pressure_GPa": [3.05, 0.0, -3.16], "band_gap_eV": [5.732, 5.718, 5.723], "charge_0": {"change_in_formation_energy_meV": [3, 0, 11], "mean_distance_from_Sc_to_its_7_nearest_O_Å": [2.134, 2.144, 2.155], "mean_distance_from_Sc_to_its_6_nearest_O_Å": [2.116, 2.129, 2.142]}, "charge_-2": {"change_in_formation_energy_meV": [49, 0, -20], "mean_distance_from_Sc_to_its_6_nearest_O_Å": [2.143, 2.152, 2.163]}, "(0/-2)_between_different_centres_above_the_valence_band_eV": [1.285, 1.262, 1.247]}, "biaxial_strain_on_(0 0 1)": {"strain_%": [-2.0, -1.0, 0.0, 1.0, 2.0], "stress_GPa": [-8.91, -4.41, 0.0, 4.24, 8.28], "volume_change_per_unit_strain": 1.08, "band_gap_eV": [5.882, 5.782, 5.718, 5.67, 5.63], "rise_of_the_valence_top_beyond_its_mean_slope_meV": [-37, -8, 0, -7, -28], "charge_0": {"change_in_formation_energy_meV": [30, 20, 0, -32, -76], "mean_distance_from_Sc_to_its_7_nearest_O_Å": [2.128, 2.136, 2.144, 2.153, 2.162], "mean_distance_from_Sc_to_its_6_nearest_O_Å": [2.11, 2.119, 2.129, 2.139, 2.15]}, "charge_-2": {"change_in_formation_energy_meV": [205, 90, 0, -75, -138], "mean_distance_from_Sc_to_its_6_nearest_O_Å": [2.125, 2.139, 2.152, 2.166, 2.18]}, "(0/-2)_between_different_centres_above_the_valence_band_eV": [1.35, 1.297, 1.262, 1.241, 1.231]}, "uniaxial_stress_along_[1 0 0]": {"strain_%": [-1.0, 0.0, 1.0], "stress_GPa": [-2.48, 0.0, 2.59], "volume_change_per_unit_strain": 0.49, "band_gap_eV": [5.737, 5.718, 5.7], "charge_0": {"change_in_formation_energy_meV": [28, 0, -27], "mean_distance_from_Sc_to_its_7_nearest_O_Å": [2.142, 2.144, 2.147], "mean_distance_from_Sc_to_its_6_nearest_O_Å": [2.124, 2.129, 2.133]}, "charge_-2": {"change_in_formation_energy_meV": [88, 0, -85], "mean_distance_from_Sc_to_its_6_nearest_O_Å": [2.149, 2.152, 2.156]}, "(0/-2)_between_different_centres_above_the_valence_band_eV": [1.292, 1.262, 1.233]}}, "run_times": ["HSE06 relaxation and search for lower states of the perfect supercell, in the DFT code (144 atoms): 42 s on one H200.", "HSE06 relaxation and search for lower states, in the DFT code, 2 runs (144 atoms): 50 to 57 s each on one H100.", "HSE06 relaxations and searches for lower states under strain of the perfect supercell, in the DFT code, 2 runs (144 atoms): 76 to 92 s each on one H200.", "HSE06 relaxations and searches for lower states under strain of the perfect supercell, in the DFT code (144 atoms): 138 s on one H100.", "HSE06 relaxations and searches for lower states under strain, in the DFT code, 2 runs (144 atoms): 260 to 338 s each on one H100.", "DD-r²SCAN relaxation and search for lower states of the perfect supercell, in the DFT code (144 atoms): 56 s on one H200.", "DD-r²SCAN relaxation and search for lower states, in the DFT code, 2 runs (144 atoms): 53 to 63 s each on one H100.", "r²SCAN relaxation and search for lower states of the perfect supercell, in the DFT code (144 atoms): 178 s on 16 vCPUs (AMD EPYC).", "r²SCAN relaxation and search for lower states, in the DFT code, 2 runs (144 atoms): 228 to 245 s each on 16 vCPUs (AMD EPYC 9755, Intel Xeon 6975P-C)."]}